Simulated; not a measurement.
{"material": "Pm-3m YPt₃(110) on Pmc2₁ AlInN₂(100) [wurtzite (11-20)]", "family": "metals on semiconductors and insulators", "design": {"substrate": "AlInN2", "film": "YPt3", "fit": 1}, "method": "One abrupt interface between two stoichiometric slabs in vacuum, at 0 K, with the film strained to the substrate. Indices are on the axes of each space group's standard setting. Each crystal was relaxed beforehand in r²SCAN+rVV10 in VASP. The learned potential PET-MAD ranked its faces and endings, and with D3 chose the arrangement, and but for magnetic metals and some other magnets set the film's thinning and inner displacements and each slab's far face, which DFT holds as they are. r²SCAN+rVV10 in our DFT code (PAW, 480 eV, dipole correction) relaxed up to 6 Å on each side of the interface, and the same atoms of each slab alone, for up to three pairs of endings. The values are those of the pair with the highest work of separation less the cost of its two cuts, which is the potential's less what the bare slabs gain in DFT. Band edges are those of the unstrained bulk crystals in HSE06, plus any spin–orbit shift from r²SCAN in VASP, lined up by the atoms' potentials in each slab's middle, and followed to the interface along any field there.", "check_against_measurements": {"summary": "The barriers were compared with published measurements on 249 pairs, whatever face was measured and with a pair's two barriers related by its measured gap, and were 0.45 eV off for electrons and 0.53 for holes (root mean square), with the largest misses on wide gaps. Their differences between two substrates under one metal beat predicting none, though for electrons only narrowly without the gaps of over 5 eV, but those between two metals on one substrate didn't: they were 0.44 eV off against 0.38, though 70% of those measured at 0.2 eV or more had the right sign. The works were compared with those of 62 pairs, mostly from liquid drops on ceramics or glass and then raised by 28% (the median by which the solid metals' calculated surface energies exceed their liquids' measured surface tensions), and were 0.76 J/m² too high on average, most of all on nitrides, SiC and diamond, and their differences were worse than predicting none (1.04 against 0.54 J/m²). The dipole is unchecked. Where two metals' barriers were calculated to differ by 0.65 eV or more, the measured difference was typically a third of that, so a ranking of metals is the calculation's, and may not hold in real contacts. The 25 electron barriers that were calculated at 0.6 eV or less, with 1.5 eV or more for holes, were 0.5 eV too low on average. About a fifth of the library was added after this comparison: most of its magnets, ordered alloys and semimetals, every crystal of over 24 atoms, and those with Pr, Nd or a noble gas. Eleven electron barriers with those metals, seven of them Cr's, were then 0.77 eV off, or 0.43 without Cr on BN, which was 2.2 eV too low. Three more were stopped unfinished.", "properties": {"electron barrier": {"bar": "missed, with an error in a change of substrate of 0.63 eV, against a bar of 0.40 and 1.31 for predicting no change", "least_change_taken_as_resolved": "0.65 eV"}, "hole barrier": {"bar": "missed, with an error in a change of substrate of 0.80 eV, against a bar of 0.40 and 1.71 for predicting no change", "least_change_taken_as_resolved": "0.8 eV"}}, "failed": {"a barrier's change between two metals on one substrate": "an error of 0.44 eV, against a bar of 0.40 and 0.38 for predicting no change", "work of separation": "an error in a change of 1.04 J/m², against a bar of 0.45 and 0.54 for predicting no change"}}, "known_limit": "Against measurements of liquid metals on crystals with a gap, this method's works of separation did worse than predicting no change. They are those of ideal, clean faces, and can be many times the measured ones, above all on diamond, SiC and nitrides.", "warnings": ["Under this face, AlInN₂'s ordered cell has planes with unlike shares of In and Al, where a random alloy's are alike. So its bare levels and the values belong to this ordering and ending, and needn't be the alloy's.", "AlInN₂ is a small ordered cell, which stands for a crystal whose mixed atoms are usually disordered. Its gap and band edges may differ from a random one's by a few tenths of an eV.", "Nothing tests how far the two crystals would react in time, or whether this interface could be grown. Other faces, endings or oxygen contents can give very different values."], "caution": "Some of these results are doubtful; see the notes after them.", "substrate": {"formula": "AlInN2", "space_group": "Pmc2_1", "lattice_lengths_A": [3.288, 5.762, 5.368], "face": "(100)", "cells_in_the_ending": 1, "outer_planes_before_relaxing": "In₂N₂, Al₂N₂ at 1.6 Å", "on_the_relaxed_bare_face": "each element's outermost atom lies at a depth of 0.0 Å for N, 0.0 Å for In and 1.6 Å for Al", "hse06_gap_eV": 2.51, "r2scan_rvv10_gap_without_spin_orbit_coupling_eV": 1.75, "spin_orbit_coupling_included": true, "bare_ionisation_energy_eV": 5.71, "bare_electron_affinity_eV": 3.2}, "film": {"formula": "YPt3", "space_group": "Pm-3m", "lattice_lengths_A": [4.088, 4.088, 4.088], "face": "(110)", "cells_in_the_ending": 1, "outer_planes_before_relaxing": "Pt, YPt at 1.4 Å, Pt₂ at 2.9 Å (the cut goes through a plane of Pt₂, and leaves it partly filled, with Pt)", "on_the_relaxed_bare_face": "each element's outermost atom lies at a depth of 0.0 Å for Pt and 1.0 Å for Y", "note": "The lattice lengths are the unstrained crystal's, and the bare levels the strained film's.", "bare_work_function_eV": 4.19}, "fit": "4 cells of YPt₃(110) on 3 of AlInN₂(100), with [1-10] along [010], in 92.8 Å² and 208 atoms; the film is strained by −0.3% and −1.5% in the plane and +1.1% along its normal", "values": {"electron_barrier_eV": 0.96, "hole_barrier_eV": 1.55, "work_of_separation_J_per_m2": 2.63, "shortest_distance_across_A": 2.04, "interface_dipole_eV": 0.03}, "standard_errors": {"work_of_separation_J_per_m2": 0.08, "electron_barrier_eV": 0.23, "hole_barrier_eV": 0.23, "interface_dipole_eV": 0.43, "shortest_distance_across_A": 0.01}, "definitions": {"electron_barrier_eV": "The substrate's conduction edge less the Fermi level.", "hole_barrier_eV": "The Fermi level less the substrate's valence edge.", "work_of_separation_J_per_m2": "The energy to part the interface into two relaxed slabs, with the film still strained.", "shortest_distance_across_A": "The shortest distance between an atom of the substrate and one of the film.", "interface_dipole_eV": "How far joining raises the film's levels against the substrate's, from where a common vacuum level puts them.", "standard_errors": "Rough allowances for tied endings, a field in a slab, charge in r²SCAN's bands or a semimetal's gap on the k-mesh. They aren't statistical, and leave out the method's own error."}, "search": ["the learned potential PET-MAD, with D3's dispersion, relaxed 48 placings of 6 pairs of endings, and has a work of separation of 2.60 J/m² for this one", "AlInN₂ ends, before relaxing and in one cell of its face, in In₂N₂, Al₂N₂ at 1.6 Å", "YPt₃ ends, before relaxing and in one cell of its face, in Pt, YPt at 1.4 Å, Pt₂ at 2.9 Å (the cut goes through a plane of Pt₂, and leaves it partly filled, with Pt)", "AlInN₂'s indices are on its ordered cell's axes, and its (100) is the (11-20) face of its parent wurtzite"], "other_endings": ["in the same DFT with YPt₃ ending in Pt₂, YPt at 1.4 Å, Pt₂ at 2.9 Å, which ranks 0.02 J/m² behind: electron barrier 0.88 eV, hole barrier 1.63 eV, dipole +0.89 eV and work of separation 2.58 J/m², with a bare work function of 4.97 eV for YPt₃ and Pt–N nearest across (its joined cell's furthest atom, of Pt, moved 0.74 Å)", "in the same DFT with AlInN₂ ending in Al₂N₂, In₂N₂ at 1.6 Å and YPt₃ ending in Pt₂, YPt at 1.4 Å, Pt₂ at 2.9 Å, which ranks 0.12 J/m² behind: electron barrier 0.50 eV, hole barrier 2.02 eV, dipole +0.20 eV and work of separation 2.48 J/m², with a bare ionisation energy of 6.79 eV for AlInN₂, a bare work function of 4.97 eV for YPt₃ and Pt–N nearest across (its joined cell's furthest atom, of Pt, moved 0.45 Å)", "another pair of endings ties with the first, in this ranking or in the potential's alone, so its values could have come first"], "bonding": "shortest distance across 2.04 Å (Pt–N, the film's atom first); contacts within 1.17 times their covalent radii and 0.7 Å of both atoms' shortest: Pt–N 4.3 per nm² at 2.04–2.27 Å, Y–N 2.2 per nm² at 2.34–2.35 Å, Pt–In 6.5 per nm² at 2.67–2.96 Å, Y–In 2.2 per nm² at 3.08–3.10 Å", "structure": {"cell_A": [[0.0, 5.762, 0.0], [-16.105, 0.0, 0.0], [0.0, 0.0, 44.8]], "symbols": "Al Al N N In In N N Al Al N N In In N N Al Al N N In In N N Al Al N N In In N N Al Al N N In In N N Al Al N N In In N N Al Al N N In In N N Al Al N N In In N N Al Al N N In In N N Al Al N N In In N N Al Al N N In In N N Al Al N N In In N N Al Al N N In In N N Al Al N N In In N N Al Al N N In In N N Al Al N N In In N N Al Al N N In In N N Al Al N N In In N N Pt Y Pt Pt Pt Y Pt Pt Pt Y Pt Pt Pt Y Pt Pt Pt Y Pt Pt Pt Y Pt Pt Pt Y Pt Pt Pt Y Pt Pt Pt Y Pt Pt Pt Y Pt Pt Pt Y Pt Pt Pt Y Pt Pt Pt Y Pt Pt Pt Y Pt Pt Pt Y Pt Pt Pt Y Pt Pt", "substrate_atoms": 144, "positions_from_the_learned_potential_A": [[-7.98, 3.59, 7.28], [-10.66, 2.18, 7.28], [-6.23, 3.67, 6.97], [-8.91, 2.1, 6.97], [-10.76, 4.79, 8.55], [-8.08, 0.98, 8.55], [-8.59, 4.67, 8.67], [-5.9, 1.09, 8.67], [-8.04, 3.79, 10.31], [-10.72, 1.97, 10.31], [-6.15, 3.68, 10.26], [-8.83, 2.08, 10.26], [-10.73, 4.75, 11.92], [-8.05, 1.01, 11.92], [-8.55, 4.67, 11.92], [-5.87, 1.09, 11.92], [-8.04, 3.81, 13.57], [-10.73, 1.96, 13.57], [-6.16, 3.65, 13.57], [-8.85, 2.11, 13.57], [-10.73, 4.75, 15.21], [-8.05, 1.01, 15.21], [-8.55, 4.67, 15.21], [-5.87, 1.09, 15.21], [-8.04, 3.81, 16.86], [-10.73, 1.96, 16.86], [-6.16, 3.65, 16.86], [-8.85, 2.11, 16.86], [-10.73, 4.75, 18.5], [-8.05, 1.01, 18.5], [-8.55, 4.67, 18.5], [-5.87, 1.09, 18.5], [-8.04, 3.81, 20.14], [-10.73, 1.96, 20.14], [-6.16, 3.65, 20.14], [-8.85, 2.11, 20.14], [-10.77, 4.74, 21.8], [-8.07, 1.01, 21.78], [-8.59, 4.68, 21.77], [-5.9, 1.08, 21.73], [-8.02, 3.83, 23.38], [-10.71, 1.91, 23.41], [-6.17, 3.65, 23.33], [-8.84, 2.14, 23.43], [-10.53, 4.54, 25.1], [-8.1, 1.12, 25.16], [-8.36, 4.71, 25.06], [-5.9, 1.04, 24.89], [-2.61, 3.59, 7.28], [-5.29, 2.18, 7.28], [-0.86, 3.67, 6.97], [-3.54, 2.1, 6.97], [-5.39, 4.79, 8.55], [-2.71, 0.98, 8.55], [-3.22, 4.67, 8.67], [-0.54, 1.09, 8.67], [-2.67, 3.79, 10.31], [-5.35, 1.97, 10.31], [-0.78, 3.68, 10.26], [-3.47, 2.08, 10.26], [-5.36, 4.75, 11.92], [-2.68, 1.01, 11.92], [-3.18, 4.67, 11.92], [-0.5, 1.09, 11.92], [-2.67, 3.81, 13.57], [-5.36, 1.96, 13.57], [-0.8, 3.65, 13.57], [-3.48, 2.11, 13.57], [-5.36, 4.75, 15.21], [-2.68, 1.01, 15.21], [-3.18, 4.67, 15.21], [-0.5, 1.09, 15.21], [-2.67, 3.81, 16.86], [-5.36, 1.96, 16.86], [-0.8, 3.65, 16.86], [-3.48, 2.11, 16.86], [-5.36, 4.75, 18.5], [-2.68, 1.01, 18.5], [-3.18, 4.67, 18.5], [-0.5, 1.09, 18.5], [-2.67, 3.81, 20.14], [-5.36, 1.96, 20.14], [-0.8, 3.65, 20.14], [-3.48, 2.11, 20.14], [-5.35, 4.78, 21.74], [-2.67, 1.03, 21.8], [-3.19, 4.7, 21.77], [-0.49, 1.1, 21.79], [-2.74, 3.84, 23.43], [-5.39, 1.96, 23.31], [-0.86, 3.68, 23.41], [-3.53, 2.14, 23.4], [-5.52, 4.62, 25.07], [-3.02, 1.06, 25.15], [-3.31, 4.68, 25.07], [-0.78, 1.14, 24.98], [-13.35, 3.59, 7.28], [-16.03, 2.18, 7.28], [-11.6, 3.67, 6.97], [-14.28, 2.1, 6.97], [-0.03, 4.79, 8.55], [-13.45, 0.98, 8.55], [-13.96, 4.67, 8.67], [-11.27, 1.09, 8.67], [-13.4, 3.79, 10.31], [-16.09, 1.97, 10.31], [-11.52, 3.68, 10.26], [-14.2, 2.08, 10.26], [-16.1, 4.75, 11.92], [-13.42, 1.01, 11.92], [-13.92, 4.67, 11.92], [-11.24, 1.09, 11.92], [-13.41, 3.81, 13.57], [-16.09, 1.96, 13.57], [-11.53, 3.65, 13.57], [-14.22, 2.11, 13.57], [-16.1, 4.75, 15.21], [-13.42, 1.01, 15.21], [-13.92, 4.67, 15.21], [-11.24, 1.09, 15.21], [-13.41, 3.81, 16.86], [-16.09, 1.96, 16.86], [-11.53, 3.65, 16.86], [-14.22, 2.11, 16.86], [-16.1, 4.75, 18.5], [-13.42, 1.01, 18.5], [-13.92, 4.67, 18.5], [-11.24, 1.09, 18.5], [-13.41, 3.81, 20.14], [-16.09, 1.96, 20.14], [-11.53, 3.65, 20.14], [-14.22, 2.11, 20.14], [-0.0, 4.76, 21.78], [-13.46, 1.01, 21.82], [-13.93, 4.66, 21.77], [-11.26, 1.08, 21.78], [-13.44, 3.79, 23.41], [-0.03, 1.98, 23.45], [-11.54, 3.62, 23.47], [-14.23, 2.07, 23.53], [-0.23, 4.79, 25.08], [-13.33, 1.0, 25.24], [-14.12, 4.8, 24.86], [-11.1, 0.94, 25.03], [-13.7, 5.44, 37.83], [-11.7, 1.52, 36.82], [-11.69, 4.32, 36.52], [-13.71, 2.95, 35.22], [-13.71, 0.14, 35.17], [-11.69, 4.44, 33.69], [-11.69, 1.58, 33.78], [-13.7, 0.11, 32.27], [-13.7, 2.99, 32.27], [-11.63, 1.56, 30.81], [-11.61, 4.44, 30.82], [-13.7, 3.06, 29.55], [-13.7, 0.05, 29.58], [-11.76, 4.45, 27.98], [-12.4, 1.52, 27.79], [-13.77, 3.45, 26.36], [-1.62, 5.44, 37.83], [-15.72, 1.52, 36.82], [-15.72, 4.32, 36.52], [-1.63, 2.95, 35.22], [-1.63, 0.14, 35.17], [-15.72, 4.44, 33.69], [-15.72, 1.58, 33.78], [-1.63, 0.11, 32.27], [-1.63, 2.99, 32.27], [-15.78, 1.56, 30.82], [-15.78, 4.44, 30.87], [-1.67, 3.02, 29.31], [-1.66, 0.11, 29.33], [-15.69, 4.45, 28.07], [-15.2, 1.48, 27.88], [-1.15, 2.38, 26.68], [-5.65, 5.44, 37.83], [-3.64, 1.52, 36.82], [-3.64, 4.32, 36.52], [-5.65, 2.95, 35.22], [-5.65, 0.14, 35.17], [-3.64, 4.44, 33.69], [-3.64, 1.58, 33.78], [-5.65, 0.11, 32.27], [-5.65, 2.99, 32.27], [-3.71, 1.56, 30.8], [-3.7, 4.46, 30.68], [-5.65, 3.07, 29.12], [-5.64, 0.07, 29.04], [-3.41, 4.31, 27.37], [-3.49, 1.43, 27.87], [-5.64, 2.24, 26.58], [-9.68, 5.44, 37.83], [-7.67, 1.52, 36.82], [-7.66, 4.32, 36.52], [-9.68, 2.95, 35.22], [-9.68, 0.14, 35.17], [-7.67, 4.44, 33.69], [-7.67, 1.58, 33.78], [-9.68, 0.11, 32.27], [-9.68, 2.99, 32.27], [-7.61, 1.56, 30.79], [-7.61, 4.45, 30.67], [-9.66, 3.0, 29.26], [-9.65, 0.07, 29.29], [-7.89, 4.27, 27.34], [-7.78, 1.41, 27.9], [-10.17, 2.08, 26.7]], "relaxed_positions_A": [[-7.98, 3.59, 7.28], [-10.66, 2.18, 7.28], [-6.23, 3.67, 6.97], [-8.91, 2.1, 6.97], [-10.76, 4.79, 8.55], [-8.08, 0.98, 8.55], [-8.59, 4.67, 8.67], [-5.9, 1.09, 8.67], [-8.04, 3.79, 10.31], [-10.72, 1.97, 10.31], [-6.15, 3.68, 10.26], [-8.83, 2.08, 10.26], [-10.73, 4.75, 11.92], [-8.05, 1.01, 11.92], [-8.55, 4.67, 11.92], [-5.87, 1.09, 11.92], [-8.04, 3.81, 13.57], [-10.73, 1.96, 13.57], [-6.16, 3.65, 13.57], [-8.85, 2.11, 13.57], [-10.73, 4.75, 15.21], [-8.05, 1.01, 15.21], [-8.55, 4.67, 15.21], [-5.87, 1.09, 15.21], [-8.04, 3.81, 16.86], [-10.73, 1.96, 16.86], [-6.16, 3.65, 16.86], [-8.85, 2.11, 16.86], [-10.73, 4.75, 18.5], [-8.05, 1.01, 18.5], [-8.55, 4.67, 18.5], [-5.87, 1.09, 18.5], [-8.04, 3.81, 20.14], [-10.73, 1.96, 20.14], [-6.16, 3.65, 20.14], [-8.85, 2.11, 20.14], [-10.76, 4.73, 21.82], [-8.07, 1.01, 21.8], [-8.58, 4.68, 21.78], [-5.9, 1.08, 21.73], [-8.02, 3.83, 23.4], [-10.7, 1.89, 23.42], [-6.18, 3.65, 23.34], [-8.84, 2.14, 23.45], [-10.54, 4.47, 25.15], [-8.15, 1.13, 25.22], [-8.35, 4.7, 25.09], [-5.93, 1.03, 24.9], [-2.61, 3.59, 7.28], [-5.29, 2.18, 7.28], [-0.86, 3.67, 6.97], [-3.54, 2.1, 6.97], [-5.39, 4.79, 8.55], [-2.71, 0.98, 8.55], [-3.22, 4.67, 8.67], [-0.54, 1.09, 8.67], [-2.67, 3.79, 10.31], [-5.35, 1.97, 10.31], [-0.78, 3.68, 10.26], [-3.47, 2.08, 10.26], [-5.36, 4.75, 11.92], [-2.68, 1.01, 11.92], [-3.18, 4.67, 11.92], [-0.5, 1.09, 11.92], [-2.67, 3.81, 13.57], [-5.36, 1.96, 13.57], [-0.8, 3.65, 13.57], [-3.48, 2.11, 13.57], [-5.36, 4.75, 15.21], [-2.68, 1.01, 15.21], [-3.18, 4.67, 15.21], [-0.5, 1.09, 15.21], [-2.67, 3.81, 16.86], [-5.36, 1.96, 16.86], [-0.8, 3.65, 16.86], [-3.48, 2.11, 16.86], [-5.36, 4.75, 18.5], [-2.68, 1.01, 18.5], [-3.18, 4.67, 18.5], [-0.5, 1.09, 18.5], [-2.67, 3.81, 20.14], [-5.36, 1.96, 20.14], [-0.8, 3.65, 20.14], [-3.48, 2.11, 20.14], [-5.35, 4.77, 21.76], [-2.67, 1.03, 21.82], [-3.19, 4.69, 21.78], [-0.49, 1.11, 21.79], [-2.75, 3.83, 23.45], [-5.4, 1.96, 23.33], [-0.86, 3.68, 23.42], [-3.54, 2.13, 23.42], [-5.55, 4.63, 25.1], [-3.02, 1.06, 25.17], [-3.34, 4.68, 25.08], [-0.79, 1.13, 24.97], [-13.35, 3.59, 7.28], [-16.03, 2.18, 7.28], [-11.6, 3.67, 6.97], [-14.28, 2.1, 6.97], [-0.03, 4.79, 8.55], [-13.45, 0.98, 8.55], [-13.96, 4.67, 8.67], [-11.27, 1.09, 8.67], [-13.4, 3.79, 10.31], [-16.09, 1.97, 10.31], [-11.52, 3.68, 10.26], [-14.2, 2.08, 10.26], [-16.1, 4.75, 11.92], [-13.42, 1.01, 11.92], [-13.92, 4.67, 11.92], [-11.24, 1.09, 11.92], [-13.41, 3.81, 13.57], [-16.09, 1.96, 13.57], [-11.53, 3.65, 13.57], [-14.22, 2.11, 13.57], [-16.1, 4.75, 15.21], [-13.42, 1.01, 15.21], [-13.92, 4.67, 15.21], [-11.24, 1.09, 15.21], [-13.41, 3.81, 16.86], [-16.09, 1.96, 16.86], [-11.53, 3.65, 16.86], [-14.22, 2.11, 16.86], [-16.1, 4.75, 18.5], [-13.42, 1.01, 18.5], [-13.92, 4.67, 18.5], [-11.24, 1.09, 18.5], [-13.41, 3.81, 20.14], [-16.09, 1.96, 20.14], [-11.53, 3.65, 20.14], [-14.22, 2.11, 20.14], [-0.01, 4.76, 21.8], [-13.45, 1.01, 21.82], [-13.92, 4.66, 21.75], [-11.25, 1.07, 21.78], [-13.43, 3.8, 23.38], [-0.03, 1.98, 23.45], [-11.54, 3.59, 23.48], [-14.23, 2.09, 23.51], [-0.23, 4.78, 25.11], [-13.3, 0.99, 25.17], [-14.13, 4.84, 24.79], [-11.08, 0.88, 25.02], [-13.7, 5.46, 37.85], [-11.69, 1.54, 36.83], [-11.68, 4.34, 36.53], [-13.7, 2.97, 35.23], [-13.7, 0.16, 35.18], [-11.69, 4.46, 33.7], [-11.69, 1.6, 33.79], [-13.7, 0.13, 32.28], [-13.7, 3.01, 32.28], [-11.61, 1.58, 30.8], [-11.6, 4.47, 30.82], [-13.7, 3.11, 29.57], [-13.7, 0.11, 29.58], [-11.8, 4.5, 27.97], [-12.64, 1.59, 27.69], [-13.92, 3.48, 26.31], [-1.62, 5.46, 37.85], [-15.71, 1.54, 36.83], [-15.71, 4.34, 36.53], [-1.62, 2.97, 35.23], [-1.62, 0.16, 35.18], [-15.71, 4.46, 33.7], [-15.71, 1.6, 33.79], [-1.62, 0.13, 32.28], [-1.62, 3.01, 32.28], [-15.77, 1.58, 30.89], [-15.77, 4.47, 30.89], [-1.63, 3.02, 29.29], [-1.68, 0.11, 29.36], [-15.68, 4.53, 28.1], [-15.38, 1.56, 28.09], [-1.15, 2.45, 26.62], [-5.64, 5.46, 37.85], [-3.64, 1.54, 36.83], [-3.63, 4.34, 36.53], [-5.65, 2.97, 35.23], [-5.65, 0.16, 35.18], [-3.63, 4.46, 33.7], [-3.63, 1.6, 33.79], [-5.65, 0.13, 32.28], [-5.65, 3.01, 32.28], [-3.7, 1.57, 30.8], [-3.68, 4.45, 30.69], [-5.64, 3.07, 29.13], [-5.63, 0.06, 29.09], [-3.42, 4.34, 27.39], [-3.48, 1.46, 27.87], [-5.65, 2.24, 26.58], [-9.67, 5.46, 37.85], [-7.66, 1.54, 36.83], [-7.66, 4.34, 36.53], [-9.67, 2.97, 35.23], [-9.67, 0.16, 35.18], [-7.66, 4.46, 33.7], [-7.66, 1.6, 33.79], [-9.67, 0.13, 32.28], [-9.67, 3.01, 32.28], [-7.61, 1.56, 30.81], [-7.61, 4.44, 30.7], [-9.67, 3.01, 29.26], [-9.62, 0.07, 29.29], [-7.89, 4.3, 27.37], [-7.76, 1.44, 27.93], [-10.26, 2.02, 26.8]], "largest_force_eV_per_A": 0.048}, "notes_on_the_results": {"warnings": ["The joined cell has rearranged, moving an atom of Pt in YPt₃ by 1.2 Å, and another search could end elsewhere."]}, "run_times": ["structure search with the learned potential PET-MAD and D3 (208 atoms): 649 s on 16 vCPUs (AMD EPYC).", "r²SCAN+rVV10 potentials and edges of a bulk crystal in our DFT code (8 atoms): 5 s on 16 vCPUs (AMD EPYC).", "HSE06 band edges of a bulk crystal in our DFT code (8 atoms): 9 s on 16 vCPUs (AMD EPYC).", "r²SCAN+rVV10 relaxation of a slab in our DFT code, 7 runs (64 to 208 atoms): 141 to 1,428 s each on 16 vCPUs (AMD EPYC, Intel Xeon).", "r²SCAN+rVV10 single point of a slab in our DFT code, 7 runs (64 to 208 atoms): 84 to 674 s each on 16 vCPUs (AMD EPYC, Intel Xeon)."]}